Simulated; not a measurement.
{"property": "segregation of a dopant, solute or vacancy to a planar fault", "host": "Al3Sc", "host_structure": "L1₂", "fault": "superlattice intrinsic stacking fault on (1 1 1), with a shift of 1/3[-1 -1 2]", "guest": "Mg on a site of Sc", "series": ["Guests on sites of Sc at the superlattice intrinsic stacking fault on (1 1 1), with a shift of 1/3[-1 -1 2] in L1₂ Al3Sc"], "definition": "A segregation energy is that of the cell with the guest at a site, less that with it at the reference, 10.6 Å from the fault's middle. A negative one means that the fault binds the guest.", "method": "r²SCAN, with plane waves and PAW, in a fixed periodic cell of 120 sites, in which the faults lie 24 Å apart and the guest 10.0 Å from its images. The learned potential PET-MAD, which knows no charge, relaxed 15 starts, with the guest or its neighbours pushed off each site. r²SCAN relaxed every atom, from each ideal site, keeping each start's symmetry. The plane waves faded out smoothly about a cutoff of 330 eV, with Gaussian smearing of 0.2 eV, and energies are taken to zero width. It was relaxed on 3×3×1 k-points, and its energy is on 7×7×2. The DFT code's search for lower electronic states ran on each final structure, on the coarser mesh, and included magnetic ones. PBEsol and RPBE repeated the main sites as single points on r²SCAN's structures, at 300 and 300 eV. The structures were scaled by 0.996 for PBEsol and 1.013 for RPBE, which brings the pure host to that functional's own volume. There is no spin–orbit coupling, and no vibration or temperature. Neighbours are listed out to 3.53 Å, or to 1.22 times the nearest one's distance if that is more.", "known_errors": "These segregation energies haven't been checked against measurements. Wider or longer cells, or denser k-meshes, moved the energies of ten substitutional solutes in nonmagnetic elemental metals by 0.005 eV (5%) on average, and at most by 0.02. Larger cells weren't tried in compounds. A search with three times the starts and no symmetry changed one of 13 cases drawn at random, none of them an interstitial, by over 0.01 eV. That was Ni in TiN, by 0.06, which can leave its site in several directions. A metal's expansion is an estimate, corrected by the finer mesh's stress and a guessed stiffness, and can differ by 0.05 Å from its relaxed structure's.", "segregation_energy_on_the_site_nearest_the_fault's_middle_eV": {"r2SCAN": -0.28, "PBEsol": -0.268, "RPBE": -0.247}, "agreement": "The methods agree on the sign. They span 0.033, or 12% of their mean size.", "sites": [{"height_ang": 1.14, "segregation_energy_eV": {"r2SCAN": -0.28, "PBEsol": -0.268, "RPBE": -0.247}, "r2SCAN": {"without_the_guest": {"neighbours_ang": "9 Al at 2.891, 3 Al at 2.910", "bader_charge_e": 1.28}, "neighbours_ang": "3 Al at 2.864, 6 Al at 2.874, 3 Al at 2.895", "move_off_the_site_ang": 0.02, "bader_charge_e": 1.59, "segregation_on_the_coarser_mesh_eV": -0.289}}, {"height_ang": 3.5, "segregation_energy_eV": {"r2SCAN": -0.146, "PBEsol": -0.154, "RPBE": -0.146}, "r2SCAN": {"without_the_guest": {"neighbours_ang": "9 Al at 2.891, 3 Al at 2.919", "bader_charge_e": 1.26}, "neighbours_ang": "7 Al at 2.878, 2 Al at 2.881, 3 Al at 2.921", "move_off_the_site_ang": 0.03, "bader_charge_e": 1.58, "segregation_on_the_coarser_mesh_eV": -0.151}}, {"height_ang": 5.85, "segregation_energy_eV": {"r2SCAN": -0.031}, "r2SCAN": {"without_the_guest": {"neighbours_ang": "3 Al at 2.881, 6 Al at 2.890, 3 Al at 2.902", "bader_charge_e": 1.26}, "neighbours_ang": "9 Al at 2.880, 3 Al at 2.889", "move_off_the_site_ang": 0.01, "bader_charge_e": 1.59, "segregation_on_the_coarser_mesh_eV": -0.031}}, {"height_ang": 8.22, "segregation_energy_eV": {"r2SCAN": -0.007}, "r2SCAN": {"without_the_guest": {"neighbours_ang": "12 Al at 2.891", "bader_charge_e": 1.26}, "neighbours_ang": "12 Al at 2.883", "move_off_the_site_ang": 0.0, "bader_charge_e": 1.59, "segregation_on_the_coarser_mesh_eV": 0.0}}, {"height_ang": 10.58, "role": "the reference", "stands_at_eV": 0.0, "r2SCAN": {"without_the_guest": {"neighbours_ang": "12 Al at 2.891", "bader_charge_e": 1.26}, "neighbours_ang": "9 Al at 2.883, 3 Al at 2.889", "move_off_the_site_ang": 0.0, "bader_charge_e": 1.59}}], "change_in_the_fault's_energy_for_each_percent_of_those_sites_mJ_per_m2": {"about": "It's an estimate for dilute guests spread at random, with no segregation. One part sums the energies on the 6 atomic planes of Sc nearest the fault, and is uncertain by about 0.2, from the reference alone. The other is from the fault's own stress, as each per cent changes the lattice by +0.006%, taken as alike along all axes.", "r2SCAN": -5.3, "its_parts": {"from_the_sites": -5.1, "from_the_lattice": -0.2}}, "relaxation_volume_at_the_reference_from_the_cell's_pressure_r2SCAN_ang3": 1.2, "clean_fault_r2SCAN": {"energy_mJ_per_m2": 224, "expansion_along_the_normal_ang": -0.08, "volume_for_each_site_ang3": 17.03}, "perfect_crystal_r2SCAN": {"space_group": "Pm-3m (221)", "unstrained_cell_to_which_the_indices_refer": {"a_ang": 4.087, "b_ang": 4.087, "c_ang": 4.087, "alpha": 90.0, "beta": 90.0, "gamma": 90.0}, "bulk_modulus_at_fixed_shape_and_sites_GPa": 94}, "structures_r2SCAN": {"about": "The atoms are those nearest the guest, in Å from it, with z along the fault's normal.", "cell_ang": [[8.669, -5.005, 0.0], [0.0, 10.01, 0.0], [-2.89, -1.668, 23.551]], "at_a_height_of_1.14_ang": ["Mg 0.000 0.000 0.000", "Al -1.438 -0.830 2.332", "Al 1.435 -0.830 2.335", "Al -0.002 1.658 2.335", "Al -1.498 -2.452 0.004", "Al -2.873 -0.071 0.004", "Al 1.498 -2.453 0.003", "Al -1.376 2.523 0.003", "Al 2.874 -0.072 0.004", "Al 1.375 2.525 0.004", "Al -1.487 -0.859 -2.328", "Al 1.490 -0.860 -2.329", "Al 0.000 1.720 -2.329", "Sc 0.001 -3.363 -2.331", "Sc -2.912 1.683 -2.331", "Sc 2.906 1.678 2.346", "Sc 2.915 1.683 -2.334", "Sc -0.002 -3.360 2.344", "Sc -2.911 1.678 2.344", "Sc 0.003 0.001 -4.673", "Al 4.243 -2.449 0.002", "Al 0.001 4.899 0.002", "Al -4.244 -2.450 0.002", "Al -1.374 4.114 -2.340", "Al 4.251 -0.866 -2.338", "Al 2.875 -3.247 -2.340", "Al 1.375 4.114 -2.338", "Al -1.447 0.835 4.694", "Al 0.000 -1.670 4.694", "Al 1.446 0.835 4.695"], "at_the_reference": ["Mg 0.000 0.000 0.000", "Al -1.440 -2.496 -0.005", "Al -2.881 0.001 -0.005", "Al 2.882 -0.001 -0.002", "Al 1.442 -2.496 -0.002", "Al 1.440 2.496 -0.002", "Al -1.440 2.496 -0.002", "Al -1.443 -0.833 2.354", "Al 1.444 -0.833 2.355", "Al 0.001 1.667 2.355", "Al 1.441 0.832 -2.360", "Al -0.001 -1.667 -2.362", "Al -1.444 0.832 -2.362", "Sc 0.000 -3.351 2.362", "Sc -2.902 1.675 2.362", "Sc 2.902 1.675 2.365", "Sc 2.902 -1.677 -2.365", "Sc -0.001 3.352 -2.365", "Sc -2.904 -1.676 -2.367", "Al -4.333 -0.828 2.361", "Al -2.883 -3.338 2.361", "Al 1.447 0.835 4.716", "Al 2.884 -3.337 2.361", "Al 0.000 -1.671 4.716", "Al -1.448 4.166 2.361", "Al -1.447 0.836 4.716", "Al 4.329 0.828 -2.369", "Al 2.882 3.335 -2.369", "Al 1.446 -4.164 -2.369", "Al -2.883 3.334 -2.369"]}, "run_times": ["r²SCAN relaxation of the perfect crystal, in the DFT code (4 atoms): 14 s on 8 vCPUs (AMD EPYC).", "a search of a boundary's structures on the learned potential PET-MAD (40 atoms): 38 s on 16 vCPUs (Intel Xeon).", "r²SCAN relaxation of a fault, with single points of it and of the perfect crystal, in the DFT code (40 atoms): 290 s on 16 vCPUs (AMD EPYC).", "a search of a guest's sites and forms on the learned potential PET-MAD (120 atoms): 44 s on 16 vCPUs (AMD EPYC).", "r²SCAN runs of the wide cell without a guest, in the DFT code, 2 runs (120 atoms): 40 to 127 s each on 16 vCPUs (AMD EPYC).", "r²SCAN relaxation and single point of a guest at one site, in the DFT code, 5 runs (120 atoms): 229 to 436 s each on 16 vCPUs (AMD EPYC, Intel Xeon).", "PBEsol search for the perfect crystal's volume, in the DFT code (4 atoms): 5 s on 8 vCPUs (AMD EPYC).", "PBEsol single points on r²SCAN's structures, in the DFT code, 3 runs (120 atoms): 237 to 639 s each on 16 vCPUs (Intel Xeon, Intel Xeon 6975P-C, Intel Xeon Platinum 8259CL).", "RPBE search for the perfect crystal's volume, in the DFT code (4 atoms): 6 s on 8 vCPUs (AMD EPYC).", "RPBE single points on r²SCAN's structures, in the DFT code, 3 runs (120 atoms): 288 to 390 s each on 16 vCPUs (Intel Xeon, Intel Xeon Platinum 8488C)."]}